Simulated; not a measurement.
{"material": "amorphous Si₁₆Se₈₄", "family": "chalcogenide glasses", "design": {"Ge": 0, "As": 0, "Sb": 0, "Si": 16, "Ga": 0, "chalcogens": {"Se": 100}}, "nominal_atomic_percent": {"Si": 16, "Se": 84.0}, "method": "One small cell of this glass, which a learned potential quenched from the melt. r²SCAN-D3 in the DFT code relaxed the atoms without spin, in a cell whose volume the potential had set, and HSE06 was run on the result. A gap lies between a cell's highest filled and lowest empty levels at Γ. The gap without tail states leaves about four orbitals per hundred atoms out of each band. The formation energy is from the elements' crystals, with no correction. The quench is many orders of magnitude faster than any real melt's, and the glass has no hydrogen or pores, so a deposited film may be denser or lighter. This composition may crystallise or unmix when it is really melted. In tests r²SCAN-D3 lowered the potential's resting cells by 20 to 75 meV/atom, so the potential's structures are approximate.", "check_against_measurements": "None of these values has been checked against measurements.", "atoms_in_the_cell": {"Se": 68, "Si": 13}, "shows_crystalline_order": false, "formation_energy_ev_per_atom": -0.159, "r2scan_gap_ev": 1.368, "r2scan_gap_without_tail_states_ev": 1.957, "hse06_gap_ev": 2.013, "hse06_gap_without_tail_states_ev": 2.61, "relaxation": {"converged": true, "steps": 23, "energy_change_ev": -4.737, "largest_force_left_ev_per_angstrom": 0.042}, "structure_from_the_learned_potential": {"cubic_cell_side_angstrom": 13.802, "positions_angstrom": {"Se": [[0.239, 13.087, 12.898], [8.906, 8.315, 3.41], [9.782, 6.052, 5.943], [0.217, 11.364, 2.265], [1.839, 1.159, 1.932], [6.447, 4.423, 13.208], [2.97, 5.031, 10.718], [10.245, 9.109, 6.564], [6.562, 11.742, 13.62], [13.182, 2.94, 13.231], [10.107, 3.775, 5.258], [11.017, 1.053, 10.98], [12.439, 10.059, 3.45], [6.035, 5.561, 7.872], [13.394, 5.501, 4.831], [13.171, 5.841, 10.263], [7.069, 10.676, 7.536], [4.391, 5.278, 0.149], [4.404, 8.298, 3.331], [5.247, 2.51, 5.959], [7.032, 7.987, 0.348], [3.411, 12.099, 10.824], [12.766, 2.177, 3.131], [1.869, 3.164, 7.163], [3.744, 13.27, 7.311], [1.54, 6.567, 9.699], [0.473, 0.356, 9.527], [3.968, 0.489, 1.11], [9.529, 7.003, 9.671], [6.038, 9.319, 10.866], [3.337, 9.617, 8.305], [6.204, 2.974, 2.38], [10.024, 10.077, 0.199], [8.618, 0.317, 8.092], [10.88, 11.199, 7.532], [1.731, 3.003, 10.584], [9.931, 1.499, 0.76], [4.264, 4.311, 2.313], [3.651, 9.479, 0.084], [2.797, 1.859, 12.355], [3.82, 11.806, 3.993], [7.595, 1.416, 11.647], [11.048, 4.927, 1.808], [0.428, 11.988, 8.542], [2.362, 12.942, 5.422], [6.508, 5.175, 10.942], [13.101, 8.39, 13.555], [12.58, 5.399, 7.994], [10.683, 11.61, 3.708], [0.095, 1.906, 6.253], [12.661, 1.408, 8.179], [2.66, 8.576, 11.918], [9.926, 4.457, 12.39], [0.22, 6.253, 13.338], [1.393, 5.9, 1.59], [3.123, 3.29, 5.19], [10.795, 7.891, 13.621], [7.021, 11.295, 2.118], [12.622, 12.714, 0.932], [5.925, 5.883, 5.536], [5.241, 8.12, 5.515], [8.914, 11.725, 10.629], [7.383, 11.284, 5.231], [5.315, 0.886, 3.006], [0.036, 7.076, 3.12], [2.627, 9.785, 3.717], [5.34, 3.302, 8.124], [9.268, 3.62, 8.762]], "Si": [[2.696, 11.763, 8.685], [8.278, 9.471, 1.549], [10.303, 5.541, 8.116], [0.966, 1.331, 13.621], [5.827, 9.628, 13.128], [8.842, 11.858, 8.343], [8.765, 5.012, 10.493], [9.621, 2.172, 12.398], [11.827, 4.165, 3.803], [3.872, 9.894, 10.495], [11.744, 2.83, 1.216], [9.008, 0.177, 10.344], [9.291, 10.118, 4.753]]}}, "structure_relaxed_by_dft": {"cubic_cell_side_angstrom": 13.802, "positions_angstrom": {"Se": [[0.59, 13.063, 12.67], [9.136, 8.231, 3.49], [9.897, 5.584, 6.179], [0.064, 12.302, 2.377], [1.868, 1.276, 1.81], [5.449, 4.104, 12.405], [2.55, 5.19, 10.934], [10.678, 8.84, 6.608], [6.54, 11.774, 0.2], [13.304, 2.969, 13.291], [10.446, 3.414, 5.39], [11.07, 1.185, 11.048], [12.702, 10.512, 3.222], [6.115, 6.488, 8.0], [13.533, 5.481, 4.645], [12.905, 6.299, 9.978], [7.443, 10.287, 7.815], [4.395, 5.007, 0.437], [3.538, 7.709, 3.667], [4.975, 3.277, 6.332], [7.063, 8.056, 0.505], [3.553, 12.129, 10.457], [12.66, 1.862, 3.173], [1.368, 3.715, 6.918], [3.97, 12.992, 6.926], [1.351, 6.4, 9.355], [13.712, 13.247, 9.081], [3.918, 0.096, 1.339], [9.617, 6.788, 9.743], [6.169, 9.5, 11.05], [3.676, 9.351, 8.243], [6.718, 2.61, 2.033], [10.013, 10.453, 0.548], [8.925, 13.762, 8.162], [11.187, 10.779, 7.831], [2.211, 2.889, 10.228], [9.921, 1.359, 0.783], [5.878, 4.757, 2.285], [3.552, 9.755, 13.694], [2.978, 1.867, 12.187], [3.154, 11.144, 3.674], [7.615, 1.102, 11.69], [11.177, 4.753, 1.837], [0.689, 11.245, 8.117], [2.498, 12.856, 5.06], [6.44, 5.913, 11.202], [12.662, 8.768, 12.48], [12.227, 4.219, 8.992], [10.791, 11.708, 4.08], [0.661, 1.557, 6.065], [12.744, 0.686, 7.328], [2.687, 8.609, 11.806], [9.447, 4.357, 12.652], [13.583, 6.87, 13.527], [0.617, 7.686, 1.751], [2.942, 4.058, 5.282], [10.36, 8.678, 12.8], [6.96, 11.181, 2.461], [12.65, 12.966, 0.429], [6.645, 6.587, 5.767], [5.537, 8.362, 4.712], [9.319, 11.614, 10.907], [7.808, 11.173, 5.653], [5.266, 1.019, 2.995], [12.777, 7.335, 3.404], [2.038, 9.219, 4.601], [4.87, 4.371, 8.31], [8.582, 3.515, 8.996]], "Si": [[2.935, 11.539, 8.338], [8.342, 9.49, 1.756], [10.188, 5.028, 8.378], [1.119, 1.344, 13.443], [5.82, 9.704, 13.29], [9.17, 11.528, 8.637], [8.479, 5.032, 10.695], [9.523, 2.086, 12.459], [12.01, 3.972, 3.808], [3.996, 9.884, 10.428], [11.788, 2.629, 1.212], [9.211, 0.032, 10.424], [9.638, 9.953, 4.913]]}}, "run_times": ["a learned potential's quench at 0.5 K/ps in LAMMPS, 4 melts to a run, 4 runs (400 atoms): 4,218 to 4,241 s each on 4 vCPUs (Intel Xeon).", "a learned potential's quench of 6 small cells in LAMMPS (81 atoms): 211 s on 4 vCPUs (AMD EPYC).", "r²SCAN-D3 relaxation, 6 runs (81 atoms): 183 to 1,040 s each on 16 vCPUs (AMD EPYC, Intel Xeon).", "r²SCAN-D3 single point, 6 runs (81 atoms): 10 to 21 s each on 16 vCPUs (AMD EPYC).", "HSE06 single point, 5 runs (81 atoms): 32 to 56 s each on 16 vCPUs (AMD EPYC).", "HSE06 single point (81 atoms): 367 s on 16 vCPUs (AMD EPYC)."]}